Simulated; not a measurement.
{"material": "P4/mmm TiAl(110) on Pm-3m Rb₃AuO(100)", "family": "metals on semiconductors and insulators", "design": {"substrate": "Rb3AuO", "film": "TiAl", "fit": 1}, "method": "One abrupt interface between two stoichiometric slabs in vacuum, at 0 K, with the film strained to the substrate. Indices are on the axes of each space group's standard setting. Each crystal was relaxed beforehand in r²SCAN+rVV10 in VASP. The learned potential PET-MAD ranked its faces and endings, and with D3 chose the arrangement, and but for magnetic metals and some other magnets set the film's thinning and inner displacements and each slab's far face, which DFT holds as they are. r²SCAN+rVV10 in our DFT code (PAW, 480 eV, dipole correction) relaxed up to 6 Å on each side of the interface, and the same atoms of each slab alone, for up to three pairs of endings. The values are those of the pair with the highest work of separation less the cost of its two cuts, which is the potential's less what the bare slabs gain in DFT. A further search with PET-MAD and D3 then tried Rb₃AuO(100) with further neutral cuts. Its best pair of endings was relaxed in the same way, with its next if that was within 0.5 J/m², unless the potential put them over 1.5 J/m² behind the first search's best. They're ranked against single points of the first search's leading pair on that build, whose relaxed bare film they use where they share it. In that ranking the cuts' costs are from the bare slabs' DFT energies. Any lead of under 0.4 J/m² then counts as a tie, as does one against a further pair that rests on the cost of a slab whose two faces are unlike. Band edges are those of the unstrained bulk crystals in HSE06, plus any spin–orbit shift, lined up by the atoms' potentials in each slab's middle, and followed to the interface along any field there. The spin–orbit shifts of Rb₃AuO are HSE06's own, on that build. They're how far the whole zone's edges move, against the mean potential, when the coupling is turned on.", "check_against_measurements": {"summary": "The barriers were compared with published measurements on 249 pairs, whatever face was measured and with a pair's two barriers related by its measured gap, and were 0.45 eV off for electrons and 0.53 for holes (root mean square), with the largest misses on wide gaps. Their differences between two substrates under one metal beat predicting none, though for electrons only narrowly without the gaps of over 5 eV, but those between two metals on one substrate didn't: they were 0.44 eV off against 0.38, though 70% of those measured at 0.2 eV or more had the right sign. The works were compared with those of 62 pairs, mostly from liquid drops on ceramics or glass and then raised by 28% (the median by which the solid metals' calculated surface energies exceed their liquids' measured surface tensions), and were 0.76 J/m² too high on average, most of all on nitrides, SiC and diamond, and their differences were worse than predicting none (1.04 against 0.54 J/m²). The dipole is unchecked. Where two metals' barriers were calculated to differ by 0.65 eV or more, the measured difference was typically a third of that, so a ranking of metals is the calculation's, and may not hold in real contacts. The 25 electron barriers that were calculated at 0.6 eV or less, with 1.5 eV or more for holes, were 0.5 eV too low on average. About a fifth of the library was added after this comparison: most of its magnets, ordered alloys and semimetals, every crystal of over 24 atoms, and those with Pr, Nd or a noble gas. Eleven electron barriers with those metals, seven of them Cr's, were then 0.77 eV off, or 0.43 without Cr on BN, which was 2.2 eV too low. Three more were stopped unfinished.", "properties": {"electron barrier": {"bar": "missed, with an error in a change of substrate of 0.63 eV, against a bar of 0.40 and 1.31 for predicting no change", "least_change_taken_as_resolved": "0.65 eV"}, "hole barrier": {"bar": "missed, with an error in a change of substrate of 0.80 eV, against a bar of 0.40 and 1.71 for predicting no change", "least_change_taken_as_resolved": "0.8 eV"}}, "failed": {"a barrier's change between two metals on one substrate": "an error of 0.44 eV, against a bar of 0.40 and 0.38 for predicting no change", "work of separation": "an error in a change of 1.04 J/m², against a bar of 0.45 and 0.54 for predicting no change"}}, "known_limit": "Against measurements of liquid metals on crystals with a gap, this method's works of separation did worse than predicting no change. They are those of ideal, clean faces, and can be many times the measured ones, above all on diamond, SiC and nitrides.", "warnings": ["Nothing tests how far the two crystals would react in time, or whether this interface could be grown. Other faces, endings or oxygen contents can give very different values."], "caution": "Some of these results are doubtful; see the notes after them.", "substrate": {"formula": "Rb3AuO", "space_group": "Pm-3m", "lattice_lengths_A": [5.462, 5.462, 5.462], "face": "(100)", "cells_in_the_ending": 2, "outer_planes_before_relaxing": "Rb₄O₂, Rb₂Au₂ at 2.7 Å", "on_the_relaxed_bare_face": "each element's outermost atom lies at a depth of 0.0 Å for Rb, 0.2 Å for O and 2.7 Å for Au", "hse06_gap_eV": 0.95, "r2scan_rvv10_gap_without_spin_orbit_coupling_eV": 0.21, "spin_orbit_coupling_included": true, "bare_ionisation_energy_eV": 2.74, "bare_electron_affinity_eV": 1.79}, "film": {"formula": "TiAl", "space_group": "P4/mmm", "lattice_lengths_A": [2.806, 2.806, 4.061], "face": "(110)", "cells_in_the_ending": 1, "outer_planes_before_relaxing": "TiAl, TiAl at 2.0 Å", "on_the_relaxed_bare_face": "each element's outermost atom lies at a depth of 0.0 Å for Al and 0.0 Å for Ti", "note": "The lattice lengths are the unstrained crystal's, and the bare levels the strained film's.", "bare_work_function_eV": 4.23}, "fit": "4 cells of TiAl(110) on 2 of Rb₃AuO(100), with [1-1-1] along [001], in 59.7 Å² and 98 atoms; the film is strained by −2.7% and −4.9% in the plane and +4.0% along its normal", "values": {"electron_barrier_eV": -0.08, "hole_barrier_eV": 1.04, "work_of_separation_J_per_m2": 2.08, "shortest_distance_across_A": 1.77, "interface_dipole_eV": 2.53}, "standard_errors": {"electron_barrier_eV": 0.2, "hole_barrier_eV": 0.2, "interface_dipole_eV": 0.2}, "definitions": {"electron_barrier_eV": "The substrate's conduction edge less the Fermi level.", "hole_barrier_eV": "The Fermi level less the substrate's valence edge.", "work_of_separation_J_per_m2": "The energy to part the interface into two relaxed slabs, with the film still strained.", "shortest_distance_across_A": "The shortest distance between an atom of the substrate and one of the film.", "interface_dipole_eV": "How far joining raises the film's levels against the substrate's, from where a common vacuum level puts them.", "standard_errors": "Rough allowances for tied endings, a field in a slab, charge in r²SCAN's bands or a semimetal's gap on the k-mesh. They aren't statistical, and leave out the method's own error."}, "search": ["the learned potential PET-MAD, with D3's dispersion, relaxed 32 placings of 2 pairs of endings in its first search and 32 more in its further one, and has a work of separation of 2.17 J/m² for the reported placing", "Rb₃AuO ends, before relaxing and in 2 cells of its face, in Rb₄O₂, Rb₂Au₂ at 2.7 Å", "TiAl ends, before relaxing and in one cell of its face, in TiAl, TiAl at 2.0 Å", "TiAl's (110) is (100) on the fcc-like axes that are often used for it"], "other_endings": ["in the same functional, on the earlier build, with Rb₃AuO ending in Rb₂O, Rb₂Au₂ at 2.7 Å, which ranks 0.90 J/m² behind: electron barrier −0.23 eV, hole barrier 1.18 eV, dipole +2.68 eV and work of separation 1.26 J/m², with a bare ionisation energy of 2.73 eV for Rb₃AuO and Al–O nearest across (its joined cell's furthest atom, of O, moved 1.42 Å; less sure, for charge in r²SCAN's own bands, a negative barrier, a rearranged joined cell and the start of a reaction or of mixing)", "in the same functional, on the earlier build, with Rb₃AuO ending in RbAu, Rb₄O₂ at 2.7 Å, which ranks 1.41 J/m² behind: electron barrier 0.49 eV, hole barrier 0.47 eV, dipole +1.91 eV and work of separation 0.73 J/m², with a bare ionisation energy of 2.79 eV for Rb₃AuO and Ti–Au nearest across (its joined cell's furthest atom, of Rb, moved 1.29 Å; less sure, for charge in r²SCAN's own bands and a rearranged joined cell)", "in the potential alone with Rb₃AuO ending in Rb₂Au₂, Rb₄O₂ at 2.7 Å, from a further search, which ranks 1.09 J/m² behind there; it didn't go on to DFT"], "bonding": "shortest distance across 1.77 Å (Ti–O, the film's atom first); contacts within 1.17 times their covalent radii and 0.7 Å of both atoms' shortest: Ti–O 3.4 per nm² at 1.77 Å, Al–Rb 6.7 per nm² at 3.33 Å", "structure": {"cell_A": [[0.0, 5.462, 0.0], [-10.925, 0.0, 0.0], [0.0, 0.0, 51.2]], "symbols": "Rb Au Rb Au Rb Rb O Rb Rb O Rb Au Rb Au Rb Rb O Rb Rb O Rb Au Rb Au Rb Rb O Rb Rb O Rb Au Rb Au Rb Rb O Rb Rb O Rb Au Rb Au Rb Rb O Rb Rb O Ti Al Ti Al Ti Al Ti Al Ti Al Ti Al Ti Al Ti Al Ti Al Ti Al Ti Al Ti Al Ti Al Ti Al Ti Al Ti Al Ti Al Ti Al Ti Al Ti Al Ti Al Ti Al Ti Al Ti Al", "substrate_atoms": 50, "positions_from_the_learned_potential_A": [[-2.73, 2.73, 6.7], [-0.02, 0.01, 7.07], [-8.19, 2.74, 6.7], [-5.48, 0.01, 7.07], [-10.92, 2.73, 9.44], [-2.73, 0.0, 9.44], [-2.73, 2.73, 9.3], [-5.46, 2.73, 9.45], [-8.19, 0.0, 9.44], [-8.19, 2.73, 9.29], [-2.73, 2.73, 12.11], [0.0, 0.0, 12.11], [-8.19, 2.73, 12.11], [-5.46, 0.0, 12.11], [0.0, 2.73, 14.84], [-2.73, 0.0, 14.84], [-2.73, 2.73, 14.84], [-5.46, 2.73, 14.84], [-8.19, 0.0, 14.84], [-8.19, 2.73, 14.84], [-2.73, 2.73, 17.57], [0.0, 0.0, 17.57], [-8.19, 2.73, 17.57], [-5.46, 0.0, 17.57], [0.0, 2.73, 20.31], [-2.73, 0.0, 20.31], [-2.73, 2.73, 20.31], [-5.46, 2.73, 20.31], [-8.19, 0.0, 20.31], [-8.19, 2.73, 20.31], [-2.73, 2.73, 23.04], [0.0, 0.0, 23.04], [-8.19, 2.73, 23.04], [-5.46, 0.0, 23.04], [0.0, 2.73, 25.77], [-2.73, 0.0, 25.77], [-2.73, 2.73, 25.77], [-5.46, 2.73, 25.77], [-8.19, 0.0, 25.77], [-8.19, 2.73, 25.77], [-2.72, 2.76, 28.31], [-0.01, 0.01, 28.58], [-8.19, 2.72, 28.32], [-5.48, 0.0, 28.58], [-0.01, 2.75, 31.03], [-2.75, 0.02, 31.02], [-2.74, 2.75, 31.88], [-5.47, 2.75, 31.03], [-8.2, 0.01, 31.01], [-8.2, 2.74, 31.87], [-4.09, 4.11, 44.5], [-4.09, 1.38, 44.5], [-2.72, 2.74, 42.45], [-2.72, 0.01, 42.49], [-4.09, 4.1, 40.4], [-1.36, 4.1, 40.41], [-2.73, 2.74, 38.37], [-2.73, 0.01, 38.36], [-4.11, 4.12, 36.32], [-1.38, 4.09, 36.28], [-2.73, 2.74, 33.64], [-2.73, 0.01, 34.35], [-9.55, 4.11, 44.5], [-9.56, 1.38, 44.5], [-8.19, 2.74, 42.45], [-8.19, 0.01, 42.49], [-9.55, 4.1, 40.4], [-6.82, 4.1, 40.41], [-8.19, 2.74, 38.36], [-8.19, 0.01, 38.36], [-9.57, 4.12, 36.32], [-6.84, 4.09, 36.28], [-8.2, 2.74, 33.63], [-8.19, 0.01, 34.35], [-6.82, 1.38, 44.5], [-6.82, 4.11, 44.5], [-5.45, 0.01, 42.45], [-5.45, 2.74, 42.49], [-6.82, 1.37, 40.4], [-4.09, 1.37, 40.41], [-5.46, 0.01, 38.37], [-5.46, 2.74, 38.35], [-6.81, 1.36, 36.32], [-4.07, 1.4, 36.28], [-5.46, 0.02, 34.27], [-5.46, 2.75, 34.35], [-1.36, 1.38, 44.5], [-1.36, 4.11, 44.5], [-10.92, 0.01, 42.45], [-10.92, 2.74, 42.49], [-1.36, 1.37, 40.4], [-9.55, 1.37, 40.41], [-10.92, 0.01, 38.37], [-10.92, 2.74, 38.36], [-1.35, 1.36, 36.33], [-9.54, 1.39, 36.28], [-10.92, 0.01, 34.27], [-10.92, 2.75, 34.36]], "relaxed_positions_A": [[-2.73, 2.73, 6.7], [-0.02, 0.01, 7.07], [-8.19, 2.74, 6.7], [-5.48, 0.01, 7.07], [-10.92, 2.73, 9.44], [-2.73, 0.0, 9.44], [-2.73, 2.73, 9.3], [-5.46, 2.73, 9.45], [-8.19, 0.0, 9.44], [-8.19, 2.73, 9.29], [-2.73, 2.73, 12.11], [0.0, 0.0, 12.11], [-8.19, 2.73, 12.11], [-5.46, 0.0, 12.11], [0.0, 2.73, 14.84], [-2.73, 0.0, 14.84], [-2.73, 2.73, 14.84], [-5.46, 2.73, 14.84], [-8.19, 0.0, 14.84], [-8.19, 2.73, 14.84], [-2.73, 2.73, 17.57], [0.0, 0.0, 17.57], [-8.19, 2.73, 17.57], [-5.46, 0.0, 17.57], [0.0, 2.73, 20.31], [-2.73, 0.0, 20.31], [-2.73, 2.73, 20.31], [-5.46, 2.73, 20.31], [-8.19, 0.0, 20.31], [-8.19, 2.73, 20.31], [-2.73, 2.73, 23.04], [0.0, 0.0, 23.04], [-8.19, 2.73, 23.04], [-5.46, 0.0, 23.04], [0.0, 2.73, 25.77], [-2.73, 0.0, 25.77], [-2.73, 2.73, 25.77], [-5.46, 2.73, 25.77], [-8.19, 0.0, 25.77], [-8.19, 2.73, 25.77], [-2.72, 2.75, 28.33], [-0.0, 0.01, 28.56], [-8.19, 2.72, 28.33], [-5.47, 0.0, 28.56], [-0.0, 2.74, 31.01], [-2.74, 0.01, 31.01], [-2.73, 2.74, 31.87], [-5.47, 2.74, 31.01], [-8.2, 0.01, 31.01], [-8.2, 2.74, 31.87], [-4.1, 4.11, 44.52], [-4.1, 1.38, 44.52], [-2.73, 2.74, 42.47], [-2.73, 0.01, 42.5], [-4.09, 4.11, 40.41], [-1.36, 4.11, 40.42], [-2.73, 2.74, 38.38], [-2.73, 0.01, 38.36], [-4.11, 4.12, 36.33], [-1.38, 4.09, 36.27], [-2.73, 2.74, 33.64], [-2.73, 0.01, 34.34], [-9.56, 4.11, 44.52], [-9.56, 1.38, 44.52], [-8.19, 2.74, 42.47], [-8.19, 0.01, 42.5], [-9.56, 4.11, 40.41], [-6.83, 4.11, 40.42], [-8.19, 2.74, 38.38], [-8.19, 0.01, 38.36], [-9.57, 4.12, 36.33], [-6.85, 4.09, 36.27], [-8.19, 2.74, 33.64], [-8.19, 0.01, 34.34], [-6.83, 1.38, 44.52], [-6.83, 4.11, 44.52], [-5.46, 0.01, 42.47], [-5.46, 2.74, 42.5], [-6.82, 1.38, 40.41], [-4.09, 1.38, 40.42], [-5.46, 0.01, 38.38], [-5.46, 2.74, 38.36], [-6.81, 1.36, 36.33], [-4.08, 1.4, 36.28], [-5.46, 0.01, 34.32], [-5.46, 2.74, 34.34], [-1.37, 1.38, 44.52], [-1.37, 4.11, 44.52], [-10.92, 0.01, 42.47], [-10.92, 2.74, 42.5], [-1.36, 1.38, 40.41], [-9.56, 1.38, 40.42], [-10.92, 0.01, 38.38], [-10.92, 2.74, 38.36], [-1.35, 1.36, 36.33], [-9.54, 1.4, 36.28], [-10.92, 0.01, 34.32], [-10.92, 2.74, 34.34]], "largest_force_eV_per_A": 0.022}, "notes_on_the_results": {"warnings": ["The Fermi level has reached r²SCAN's own conduction band, whose carriers hold it back, so the barriers are less sure. The edges are read just behind the relaxed atoms.", "A negative barrier's size isn't reliable, since the edges were corrected after the charge had settled, and the k-mesh misses the band's extremum. It means that there is little or no barrier, and that the other is about the gap.", "The comparison with measurements was made on an earlier build than this pair's runs, and wasn't repeated on theirs.", "The comparison with measurements had no search of the whole zone, and took every spin–orbit shift from r²SCAN, so it doesn't test how the edges of Rb₃AuO are found here."]}, "run_times": ["structure search with the learned potential PET-MAD and D3 (98 atoms): 193 s on 16 vCPUs (Intel Xeon).", "r²SCAN+rVV10 potentials and edges of a bulk crystal in our DFT code (5 atoms): 10 s on 16 vCPUs (Intel Xeon).", "HSE06 band edges of a bulk crystal in our DFT code (5 atoms): 9 s on 16 vCPUs (AMD EPYC).", "r²SCAN+rVV10 relaxation of a slab in our DFT code, 5 runs (48 to 98 atoms): 36 to 388 s each on 16 vCPUs (Intel Xeon).", "r²SCAN+rVV10 single point of a slab in our DFT code, 5 runs (48 to 98 atoms): 43 to 316 s each on 16 vCPUs (AMD EPYC, Intel Xeon).", "structure search with the learned potential PET-MAD and D3 (98 atoms): 176 s on 16 vCPUs (AMD EPYC).", "r²SCAN+rVV10 single point of a slab in our DFT code, 4 runs (50 to 98 atoms): 99 to 699 s each on 16 vCPUs (Intel Xeon).", "r²SCAN+rVV10 single point of a slab in our DFT code (48 atoms): 87 s on 8 vCPUs (Intel Xeon).", "potentials and band edges of a bulk crystal in our DFT code, in r²SCAN+rVV10 (5 atoms): 3 s on 16 vCPUs (AMD EPYC).", "r²SCAN+rVV10 relaxation of a slab in our DFT code, 2 runs (50 to 98 atoms): 141 to 177 s each on 16 vCPUs (AMD EPYC, Intel Xeon).", "energies of bare slabs, with their faces cut and relaxed, in the learned potential PET-MAD with D3 (50 atoms): 56 s on 4 vCPUs (AMD EPYC).", "HSE06 band edges of Rb₃AuO, at listed points and over the zone, in our DFT code (5 atoms): 11 s on 16 vCPUs (AMD EPYC).", "HSE06 band edges of Rb₃AuO over the zone, without and with spin–orbit coupling, each started from r²SCAN, in our DFT code (5 atoms): 58 s on 16 vCPUs (Intel Xeon)."]}